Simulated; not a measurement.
{"material": "P6₃/mmc Cr₂AlC(0001) on P6₃/mmc InSe(0001)", "family": "metals on semiconductors and insulators", "design": {"substrate": "InSe", "film": "Cr2AlC", "fit": 1}, "method": "One abrupt interface between two stoichiometric slabs in vacuum, at 0 K, with the film strained to the substrate. Indices are on the axes of each space group's standard setting. Each crystal was relaxed beforehand in r²SCAN+rVV10 in VASP. The learned potential PET-MAD ranked its faces and endings, and with D3 chose the arrangement, and but for magnetic metals and some other magnets set the film's thinning and inner displacements and each slab's far face, which DFT holds as they are. r²SCAN+rVV10 in our DFT code (PAW, 480 eV, dipole correction) relaxed up to 6 Å on each side of the interface, and the same atoms of each slab alone, for up to three pairs of endings. The values are those of the pair with the highest work of separation less the cost of its two cuts, which is the potential's less what the bare slabs gain in DFT. Band edges are those of the unstrained bulk crystals in HSE06, plus any spin–orbit shift from r²SCAN in VASP, lined up by the atoms' potentials in each slab's middle, and followed to the interface along any field there.", "check_against_measurements": {"summary": "The barriers were compared with published measurements on 249 pairs, whatever face was measured and with a pair's two barriers related by its measured gap, and were 0.45 eV off for electrons and 0.53 for holes (root mean square), with the largest misses on wide gaps. Their differences between two substrates under one metal beat predicting none, though for electrons only narrowly without the gaps of over 5 eV, but those between two metals on one substrate didn't: they were 0.44 eV off against 0.38, though 70% of those measured at 0.2 eV or more had the right sign. The works were compared with those of 62 pairs, mostly from liquid drops on ceramics or glass and then raised by 28% (the median by which the solid metals' calculated surface energies exceed their liquids' measured surface tensions), and were 0.76 J/m² too high on average, most of all on nitrides, SiC and diamond, and their differences were worse than predicting none (1.04 against 0.54 J/m²). The dipole is unchecked. Where two metals' barriers were calculated to differ by 0.65 eV or more, the measured difference was typically a third of that, so a ranking of metals is the calculation's, and may not hold in real contacts. The 25 electron barriers that were calculated at 0.6 eV or less, with 1.5 eV or more for holes, were 0.5 eV too low on average. About a fifth of the library was added after this comparison: most of its magnets, ordered alloys and semimetals, every crystal of over 24 atoms, and those with Pr, Nd or a noble gas. Eleven electron barriers with those metals, seven of them Cr's, were then 0.77 eV off, or 0.43 without Cr on BN, which was 2.2 eV too low. Three more were stopped unfinished.", "properties": {"electron barrier": {"bar": "missed, with an error in a change of substrate of 0.63 eV, against a bar of 0.40 and 1.31 for predicting no change", "least_change_taken_as_resolved": "0.65 eV"}, "hole barrier": {"bar": "missed, with an error in a change of substrate of 0.80 eV, against a bar of 0.40 and 1.71 for predicting no change", "least_change_taken_as_resolved": "0.8 eV"}}, "failed": {"a barrier's change between two metals on one substrate": "an error of 0.44 eV, against a bar of 0.40 and 0.38 for predicting no change", "work of separation": "an error in a change of 1.04 J/m², against a bar of 0.45 and 0.54 for predicting no change"}}, "known_limit": "Against measurements of liquid metals on crystals with a gap, this method's works of separation did worse than predicting no change. They are those of ideal, clean faces, and can be many times the measured ones, above all on diamond, SiC and nitrides.", "warnings": ["Cr₂AlC is taken to have no magnetic order, and so has no spin here, whether or not r²SCAN would give it a moment.", "Nothing tests how far the two crystals would react in time, or whether this interface could be grown. Other faces, endings or oxygen contents can give very different values."], "caution": "Some of these results are doubtful; see the notes after them.", "substrate": {"formula": "InSe", "space_group": "P6_3/mmc", "lattice_lengths_A": [4.026, 4.026, 16.911], "face": "(0001)", "cells_in_the_ending": 1, "outer_planes_before_relaxing": "Se, In at 1.3 Å", "on_the_relaxed_bare_face": "each element's outermost atom lies at a depth of 0.0 Å for Se and 1.3 Å for In", "hse06_gap_eV": 1.12, "r2scan_rvv10_gap_without_spin_orbit_coupling_eV": 0.81, "spin_orbit_coupling_included": true, "bare_ionisation_energy_eV": 5.69, "bare_electron_affinity_eV": 4.57}, "film": {"formula": "Cr2AlC", "space_group": "P6_3/mmc", "lattice_lengths_A": [2.824, 2.824, 12.603], "face": "(0001)", "cells_in_the_ending": 1, "outer_planes_before_relaxing": "Cr, C at 1.1 Å, Cr at 2.1 Å", "on_the_relaxed_bare_face": "each element's outermost atom lies at a depth of 0.0 Å for Cr, 1.1 Å for C and 4.4 Å for Al", "note": "The lattice lengths are the unstrained crystal's, and the bare levels the strained film's.", "bare_work_function_eV": 4.89}, "fit": "9 cells of Cr₂AlC(0001) on 4 of InSe(0001), with [1-210] along [11-20], in 56.1 Å² and 120 atoms; the film is strained by −5.0% and −5.0% in the plane and +2.4% along its normal", "values": {"electron_barrier_eV": 0.77, "hole_barrier_eV": 0.35, "work_of_separation_J_per_m2": 1.73, "shortest_distance_across_A": 2.31, "interface_dipole_eV": -0.45}, "standard_errors": {}, "definitions": {"electron_barrier_eV": "The substrate's conduction edge less the Fermi level.", "hole_barrier_eV": "The Fermi level less the substrate's valence edge.", "work_of_separation_J_per_m2": "The energy to part the interface into two relaxed slabs, with the film still strained.", "shortest_distance_across_A": "The shortest distance between an atom of the substrate and one of the film.", "interface_dipole_eV": "How far joining raises the film's levels against the substrate's, from where a common vacuum level puts them."}, "search": ["the learned potential PET-MAD, with D3's dispersion, relaxed 32 placings of 2 pairs of endings, and has a work of separation of 1.50 J/m² for this one", "InSe ends, before relaxing and in one cell of its face, in Se, In at 1.3 Å", "Cr₂AlC ends, before relaxing and in one cell of its face, in Cr, C at 1.1 Å, Cr at 2.1 Å"], "other_endings": ["in the same DFT with Cr₂AlC ending in Al, Cr at 2.1 Å, which ranks 1.42 J/m² behind: electron barrier −0.02 eV, hole barrier 1.14 eV, dipole −0.16 eV and work of separation 0.28 J/m², with a bare work function of 4.39 eV for Cr₂AlC and Al–Se nearest across (its joined cell's furthest atom, of Al, moved 0.07 Å; less sure, for charge in r²SCAN's own bands and a negative barrier)"], "bonding": "shortest distance across 2.31 Å (Cr–Se, the film's atom first); contacts within 1.17 times their covalent radii and 0.7 Å of both atoms' shortest: Cr–Se 21.4 per nm² at 2.31–2.59 Å", "structure": {"cell_A": [[8.051, 0.0, 0.0], [-4.026, 6.973, 0.0], [0.0, 0.0, 50.4]], "symbols": "Se In In Se Se In In Se Se In In Se Se In In Se Se In In Se Se In In Se Se In In Se Se In In Se Se In In Se Se In In Se Se In In Se Se In In Se Al Cr C Cr Al Cr C Cr Al Cr C Cr Al Cr C Cr Al Cr C Cr Al Cr C Cr Al Cr C Cr Al Cr C Cr Al Cr C Cr Al Cr C Cr Al Cr C Cr Al Cr C Cr Al Cr C Cr Al Cr C Cr Al Cr C Cr Al Cr C Cr Al Cr C Cr Al Cr C Cr", "substrate_atoms": 48, "positions_from_the_learned_potential_A": [[0.01, 2.33, 7.56], [2.02, 1.17, 8.83], [2.01, 1.16, 11.63], [0.0, 2.32, 12.89], [2.01, 1.16, 16.02], [0.0, 2.32, 17.29], [0.0, 2.32, 20.08], [2.01, 1.16, 21.35], [0.0, 2.32, 24.48], [2.02, 1.17, 25.8], [-0.02, 6.96, 27.92], [2.31, 1.38, 30.03], [-2.01, 5.82, 7.56], [0.01, 4.66, 8.83], [0.0, 4.65, 11.63], [-2.01, 5.81, 12.89], [0.0, 4.65, 16.02], [-2.01, 5.81, 17.29], [-2.01, 5.81, 20.08], [0.0, 4.65, 21.35], [-2.01, 5.81, 24.48], [-0.0, 4.65, 25.75], [1.98, 3.51, 27.92], [-0.08, 4.67, 30.05], [4.03, 2.33, 7.56], [6.04, 1.17, 8.83], [6.04, 1.16, 11.63], [4.03, 2.32, 12.89], [6.04, 1.16, 16.02], [4.03, 2.32, 17.29], [4.03, 2.32, 20.08], [6.04, 1.16, 21.35], [4.03, 2.32, 24.48], [6.03, 1.16, 25.81], [8.0, 0.01, 28.82], [5.62, 1.39, 30.03], [2.02, 5.82, 7.56], [4.03, 4.66, 8.83], [4.03, 4.65, 11.63], [2.01, 5.81, 12.89], [4.03, 4.65, 16.02], [2.01, 5.81, 17.29], [2.01, 5.81, 20.08], [4.03, 4.65, 21.35], [2.01, 5.81, 24.48], [4.02, 4.64, 25.8], [-2.01, 3.51, 27.92], [3.97, 4.24, 30.03], [6.64, 2.33, 42.84], [6.64, 0.79, 40.68], [5.3, 1.56, 39.56], [6.64, 2.34, 38.43], [6.63, 0.79, 36.33], [6.63, 2.34, 34.22], [5.29, 1.57, 33.08], [6.66, 0.78, 32.01], [-0.07, 4.65, 42.84], [-0.07, 3.11, 40.68], [-1.41, 3.89, 39.56], [-0.07, 4.66, 38.43], [-0.07, 3.11, 36.32], [-0.07, 4.66, 34.22], [-1.42, 3.88, 33.07], [-0.07, 3.15, 31.98], [5.3, 0.01, 42.84], [1.28, 5.43, 40.68], [-0.07, 6.21, 39.56], [5.3, 0.01, 38.43], [1.27, 5.44, 36.32], [5.29, 0.02, 34.23], [-0.07, 6.23, 33.07], [1.25, 5.43, 31.98], [1.27, 2.33, 42.84], [1.28, 0.79, 40.68], [-0.07, 1.56, 39.56], [1.27, 2.34, 38.43], [1.28, 0.79, 36.33], [1.28, 2.34, 34.23], [-0.07, 1.57, 33.13], [1.25, 0.78, 32.01], [2.61, 4.65, 42.84], [2.62, 3.11, 40.68], [1.27, 3.89, 39.56], [2.62, 4.66, 38.43], [2.62, 3.11, 36.32], [2.62, 4.65, 34.22], [1.28, 3.88, 33.07], [2.63, 3.11, 31.87], [7.98, 0.01, 42.84], [3.96, 5.43, 40.68], [2.62, 6.21, 39.56], [7.98, 0.01, 38.43], [3.95, 5.43, 36.33], [7.98, 0.02, 34.27], [2.61, 6.21, 33.13], [3.96, 5.46, 32.01], [3.96, 2.33, 42.84], [3.96, 0.79, 40.68], [2.62, 1.56, 39.56], [3.96, 2.34, 38.43], [3.95, 0.8, 36.32], [3.96, 2.34, 34.2], [2.62, 1.57, 33.08], [3.96, 0.8, 31.87], [5.3, 4.65, 42.84], [5.3, 3.11, 40.68], [3.96, 3.89, 39.56], [5.3, 4.66, 38.43], [5.29, 3.11, 36.32], [5.3, 4.66, 34.22], [3.96, 3.88, 33.08], [5.29, 3.11, 31.87], [2.61, 0.01, 42.84], [-1.41, 5.43, 40.68], [-2.75, 6.21, 39.56], [2.62, 0.01, 38.43], [-1.41, 5.44, 36.32], [2.62, 0.02, 34.22], [-2.75, 6.21, 33.12], [-1.38, 5.43, 31.98]], "relaxed_positions_A": [[0.01, 2.33, 7.56], [2.02, 1.17, 8.83], [2.01, 1.16, 11.63], [0.0, 2.32, 12.89], [2.01, 1.16, 16.02], [0.0, 2.32, 17.29], [0.0, 2.32, 20.08], [2.01, 1.16, 21.35], [0.0, 2.32, 24.48], [2.02, 1.17, 25.8], [-0.04, 6.93, 27.93], [2.24, 1.36, 30.05], [-2.01, 5.82, 7.56], [0.01, 4.66, 8.83], [0.0, 4.65, 11.63], [-2.01, 5.81, 12.89], [0.0, 4.65, 16.02], [-2.01, 5.81, 17.29], [-2.01, 5.81, 20.08], [0.0, 4.65, 21.35], [-2.01, 5.81, 24.48], [-0.01, 4.65, 25.73], [1.9, 3.54, 27.93], [-0.1, 4.69, 30.01], [4.03, 2.33, 7.56], [6.04, 1.17, 8.83], [6.04, 1.16, 11.63], [4.03, 2.32, 12.89], [6.04, 1.16, 16.02], [4.03, 2.32, 17.29], [4.03, 2.32, 20.08], [6.04, 1.16, 21.35], [4.03, 2.32, 24.48], [6.03, 1.17, 25.81], [8.03, -0.0, 28.32], [5.69, 1.35, 30.03], [2.02, 5.82, 7.56], [4.03, 4.66, 8.83], [4.03, 4.65, 11.63], [2.01, 5.81, 12.89], [4.03, 4.65, 16.02], [2.01, 5.81, 17.29], [2.01, 5.81, 20.08], [4.03, 4.65, 21.35], [2.01, 5.81, 24.48], [4.02, 4.63, 25.8], [-2.0, 3.52, 27.93], [3.96, 4.33, 30.05], [6.63, 2.34, 42.88], [6.63, 0.8, 40.71], [5.29, 1.57, 39.59], [6.63, 2.35, 38.46], [6.63, 0.8, 36.35], [6.61, 2.36, 34.23], [5.27, 1.59, 33.08], [6.63, 0.8, 32.07], [-0.08, 4.67, 42.88], [-0.08, 3.12, 40.71], [-1.42, 3.9, 39.59], [-0.08, 4.67, 38.46], [-0.08, 3.12, 36.35], [-0.09, 4.68, 34.25], [-1.42, 3.9, 33.08], [-0.07, 3.17, 31.99], [5.29, 0.02, 42.88], [1.26, 5.45, 40.71], [-0.08, 6.22, 39.59], [5.29, 0.03, 38.46], [1.27, 5.45, 36.35], [5.27, 0.04, 34.23], [-0.08, 6.23, 33.08], [1.23, 5.42, 31.99], [1.26, 2.34, 42.88], [1.26, 0.8, 40.71], [-0.08, 1.57, 39.59], [1.26, 2.35, 38.46], [1.27, 0.8, 36.36], [1.27, 2.35, 34.25], [-0.08, 1.6, 33.12], [1.28, 0.79, 32.08], [2.6, 4.67, 42.88], [2.61, 3.12, 40.71], [1.26, 3.9, 39.59], [2.6, 4.67, 38.46], [2.61, 3.12, 36.35], [2.6, 4.67, 34.25], [1.27, 3.9, 33.09], [2.62, 3.12, 31.89], [7.97, 0.02, 42.88], [3.95, 5.45, 40.71], [2.6, 6.22, 39.59], [7.97, 0.03, 38.46], [3.95, 5.45, 36.36], [7.97, 0.03, 34.25], [2.58, 6.21, 33.12], [3.96, 5.44, 32.08], [3.94, 2.34, 42.88], [3.95, 0.8, 40.71], [2.6, 1.57, 39.59], [3.95, 2.35, 38.46], [3.95, 0.8, 36.36], [3.94, 2.35, 34.21], [2.63, 1.58, 33.09], [3.95, 0.79, 31.87], [5.29, 4.67, 42.88], [5.29, 3.12, 40.71], [3.95, 3.9, 39.59], [5.29, 4.67, 38.46], [5.29, 3.12, 36.36], [5.29, 4.66, 34.26], [3.96, 3.88, 33.09], [5.3, 3.12, 31.87], [2.6, 0.02, 42.88], [-1.42, 5.45, 40.71], [-2.76, 6.22, 39.59], [2.6, 0.03, 38.46], [-1.42, 5.45, 36.36], [2.62, 0.03, 34.26], [-2.73, 6.21, 33.14], [-1.38, 5.42, 31.98]], "largest_force_eV_per_A": 0.074}, "notes_on_the_results": {"warnings": ["The joined cell has rearranged, moving an atom of Se in InSe by 2.5 Å, and another search could end elsewhere."]}, "run_times": ["structure search with the learned potential PET-MAD and D3 (120 atoms): 200 s on 16 vCPUs (Intel Xeon).", "r²SCAN+rVV10 potentials and edges of a bulk crystal in our DFT code (8 atoms): 8 s on 16 vCPUs (Intel Xeon).", "HSE06 band edges of a bulk crystal in our DFT code (8 atoms): 14 s on 16 vCPUs (Intel Xeon).", "r²SCAN+rVV10 relaxation of a slab in our DFT code, 5 runs (48 to 120 atoms): 40 to 316 s each on 16 vCPUs (AMD EPYC, Intel Xeon).", "r²SCAN+rVV10 single point of a slab in our DFT code, 5 runs (48 to 120 atoms): 49 to 932 s each on 16 vCPUs (Intel Xeon)."]}